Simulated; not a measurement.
{"property": "how strain changes a point defect's energies", "host": "crystalline InGaZnO4 with Ga and Zn ordered", "formula": "InGaZnO4", "defect": "Mg on a site of Zn paired with an interstitial O", "symbol": "Mg_Zn–O_i", "method": "Plane-wave PAW DFT in our DFT code, in a supercell of 168 sites with one k-point away from Γ, Gaussian smearing of 0.01 eV and no symmetry, at 0 K and without vibrations, dispersion or spin–orbit coupling. Each charge starts from its own lowest site, structure and spin, which a search of many sites, rebonded shapes and random moves had found in r²SCAN and HSE06, without strain and with an older build. HSE06 relaxed the atoms to 0.005 eV/Å without strain, and to 0.01 at each strain of the series. DD-r²SCAN and r²SCAN each moved the atoms again, without strain. Each method has its own lattice and elastic constants, and its cutoff's middle is 510 eV in HSE06, 570 eV in DD-r²SCAN and 570 eV in r²SCAN. DD-r²SCAN is a dielectric-dependent global hybrid on r²SCAN, whose 24.7% of exact exchange is the inverse of r²SCAN's optical permittivity. Each relaxed cell was searched for lower electronic states, with an open shell's net spin held. A strained one starts from the unstrained structure and magnetic order, so another form may come lower under strain. Dipoles come from the stress less the perfect supercell's, averaged over the defect's own symmetry. Charged formation energies have Kumagai and Oba's correction, with r²SCAN's static permittivity and its slope in the strain. Their dipoles take the band edge's own slope, in place of the program's estimated offset.", "known_error": "Against measurements, and as a share of their mean size, HSE06 missed the volumes of 12 dopants in Si, Ge, GaAs and diamond by 20% on average, the pressure shifts of 16 levels in Si, Ge, GaAs and InP by 19%, and the traceless dipoles of 6 defects in Si and diamond by 26%, with every clear sign right. Most of those levels' shifts are largely the band's own. No other host was checked, and so no oxide or nitride.", "definitions": "Strain and stress are positive in tension. The conventional cell's a lies along x and its b in the plane of x and y, and tensors are listed as xx, yy, zz, yz, xz and xy. The elastic dipole is minus the formation energy's slope in the strain, with the atoms' chemical potentials fixed. The relaxation volume is that energy's slope in the pressure, where 1 Å³ is 6.24 meV/GPa. It's the crystal's change of volume at a fixed number of sites. An atom's listed neighbours are only its nearest, and may leave out bonds that are over about a tenth longer. A charged defect's values depend on where its electrons go, and have the Fermi level tied to the valence band's top unless they name the conduction band. Where a strain splits either edge, dipoles and slopes take its mean, while the series takes the highest valence state and the lowest conduction one. Under biaxial strain the crystal is a film on the named plane with a free face, and under uniaxial stress a bar along the named direction with free sides, both by linear elasticity. The values hold only for the printed form and its copies under the host's symmetry. Any form on an unlike site or along an unlike bond wasn't strained, though it can lie close in energy and have slopes of the other sign.", "notes": ["At the charge 0: In the search this pair lay above its separated parts at every Fermi level, so it isn't bound, and would last only while they can't move.", "By the search it can also take the charge +2, at which it wasn't strained.", "All the methods share a supercell and k-point that needn't have the host's symmetry. Where an unpaired electron has nearly equal orbitals to choose from, that can pick one or turn the dipole."], "host_crystal": {"space_group": "P2/m", "a_b_c_Å": {"HSE06": [5.751, 3.292, 8.862], "DD-r²SCAN": [5.718, 3.272, 8.774], "r²SCAN": [5.758, 3.296, 8.828]}, "β_in_HSE06_degrees": 103.1, "volume_per_atom_Å3": {"HSE06": 11.67, "DD-r²SCAN": 11.42, "r²SCAN": 11.65}, "bulk_modulus_GPa": {"HSE06": 171, "DD-r²SCAN": 189, "r²SCAN": 176}, "elastic_constants_in_HSE06_GPa": {"C11": 278, "C12": 146, "C13": 133, "C15": 8, "C22": 283, "C23": 132, "C25": -10, "C33": 206, "C35": 2, "C44": 73, "C46": -11, "C55": 71, "C66": 66}, "band_gap_eV": {"HSE06": 3.03, "DD-r²SCAN": 4.2, "r²SCAN": 1.79}, "gap_under_pressure_meV_per_GPa": {"HSE06": 23.1, "DD-r²SCAN": 23.0, "r²SCAN": 19.7}, "dipole_to_add_per_unit_charge_for_the_conduction_band_in_HSE06_eV": [6.1, 8.3, 1.0, 0.0, 0.0, 0.0]}, "states": [{"charge": 1, "net_spin_μB": 1, "structure_in_HSE06": {"point_group_within_0.04_Å": "m", "in_words": "One Mg has 6 O at 1.97 to 2.13 Å, and lies 0.39 Å from a site of Zn, which in the perfect crystal has 5 neighbours at a mean 2.06 Å. One O has 1 O at 1.31 Å, 1 Mg at 2.13 Å and 1 In at 2.23 Å, and lies 0.75 Å from a site of O, which in the perfect crystal has 4 neighbours at a mean 2.12 Å. A second has the same distances. The largest moments, in μB, are 0.45 on O and 0.44 on O.", "nearest_atoms_Å": ["Mg -0.06 0.00 1.35", "O 0.03 0.66 -0.67", "O 0.04 -0.66 -0.68", "O 1.91 0.00 1.29", "O -1.13 -1.65 1.41", "O -1.14 1.65 1.42", "O -0.19 0.00 3.35", "In -1.09 -1.78 -2.23", "In -1.09 1.79 -2.24"]}, "Bader_charges_and_volumes_in_HSE06": "Mg +1.75 e and 4.6 Å³; O -0.43 e and 10.4 Å³; O -0.44 e and 10.4 Å³; the perfect host's Ga +1.99 e and 8.0 Å³; the perfect host's In +1.98 e and 11.6 Å³; the perfect host's O -1.33 e and 13.1 Å³; the perfect host's Zn +1.35 e and 9.8 Å³", "elastic_dipole_eV": {"HSE06": [9.9, 8.6, 14.0, 0.0, -1.7, 0.0], "DD-r²SCAN": [10.3, 9.2, 14.3, 0.0, -1.8, 0.0], "r²SCAN": [10.0, 8.6, 13.5, 0.3, -1.2, -0.8]}, "relaxation_volume_Å3": {"HSE06": 11.0, "DD-r²SCAN": 10.2, "r²SCAN": 10.3}, "relaxation_volume_with_the_Fermi_level_at_the_conduction_band_Å3": {"HSE06": 14.7, "DD-r²SCAN": 13.9, "r²SCAN": 13.5}, "slopes_of_the_formation_energy": {"meV_per_%_of_biaxial_strain": {"(0 0 1)": {"HSE06": -4, "DD-r²SCAN": -17, "r²SCAN": -19}}, "meV_per_%_of_strain_under_uniaxial_stress": {"[1 0 0]": {"HSE06": -13, "DD-r²SCAN": -15, "r²SCAN": -17}}}}, {"charge": 0, "net_spin_μB": 0, "structure_in_HSE06": {"point_group_within_0.1_Å": "1", "in_words": "One Mg has 5 O at 1.96 to 2.06 Å and 1 O at 2.30 Å, and lies on a site of Zn, which in the perfect crystal has 5 neighbours at a mean 2.06 Å. One O has 1 O at 1.43 Å, 1 Ga at 1.85 Å and 1 Mg at 2.01 Å, and lies 0.82 Å from a site of O, which in the perfect crystal has 4 neighbours at a mean 2.00 Å. One O has 1 O at 1.43 Å, 1 Zn at 1.94 Å, 1 Mg at 2.06 Å and 1 Ga at 2.08 Å, and lies 0.74 Å from a site of O, which in the perfect crystal has 4 neighbours at a mean 2.00 Å. The host's other largest moves are Zn by 0.33 Å.", "nearest_atoms_Å": ["Mg 0.60 -1.12 -0.08", "O -0.78 0.31 -0.42", "O 0.18 0.81 0.52", "Ga -2.57 0.61 -0.08", "Zn 0.71 2.53 -0.20", "O -0.50 -2.71 0.26", "O 2.56 -1.05 0.15", "O 0.63 -1.10 -2.09", "Ga -0.41 0.65 2.50", "O 0.42 -1.07 2.21"]}, "Bader_charges_and_volumes_in_HSE06": "Mg +1.75 e and 4.7 Å³; O -0.78 e and 10.9 Å³; O -0.75 e and 10.5 Å³", "elastic_dipole_eV": {"HSE06": [11.6, 9.6, 7.1, 1.5, 2.3, 0.6], "DD-r²SCAN": [12.1, 10.2, 7.5, 1.7, 2.5, 0.5], "r²SCAN": [11.5, 9.7, 7.3, 1.6, 2.3, 0.5]}, "relaxation_volume_Å3": {"HSE06": 8.2, "DD-r²SCAN": 7.9, "r²SCAN": 8.2}, "slopes_of_the_formation_energy": {"meV_per_%_of_biaxial_strain": {"(0 0 1)": {"HSE06": -123, "DD-r²SCAN": -133, "r²SCAN": -124}}, "meV_per_%_of_strain_under_uniaxial_stress": {"[1 0 0]": {"HSE06": -52, "DD-r²SCAN": -52, "r²SCAN": -49}}}}, {"charge": -2, "net_spin_μB": 0, "structure_in_HSE06": {"point_group_within_0.1_Å": "1", "in_words": "One Mg has 6 O at 2.00 to 2.24 Å, and lies 0.22 Å from a site of Zn, which in the perfect crystal has 5 neighbours at a mean 2.06 Å. One O lies between the sites, with 1 Ga at 1.86 Å, 1 Zn at 1.97 Å, 1 Mg at 2.15 Å and 1 Zn at 2.16 Å. One O has 1 Ga at 1.80 Å, 1 Mg at 2.00 Å, 1 Zn at 2.07 Å and 1 In at 2.24 Å, and lies 0.82 Å from a site of O, which in the perfect crystal has 4 neighbours at a mean 2.00 Å. The host's other largest moves are O by 0.66 Å, In by 0.38 Å and O by 0.36 Å.", "nearest_atoms_Å": ["O 0.76 0.66 0.98", "Mg 0.24 -1.06 -0.20", "O -1.00 0.40 -0.79", "Ga -2.75 0.46 -0.38", "Ga -0.61 0.48 2.23", "Zn 0.24 1.99 -0.36", "O 2.27 -1.23 -0.15", "O -0.82 -2.82 -0.08", "O 0.34 -1.28 -2.30", "Zn 1.98 2.04 2.10", "O 0.05 -1.39 2.00", "In -0.79 0.44 -3.02", "O -0.01 2.33 2.59", "O -3.00 0.47 -2.32"]}, "Bader_charges_and_volumes_in_HSE06": "Mg +1.75 e and 4.8 Å³; O -1.37 e and 10.9 Å³; O -1.40 e and 12.9 Å³", "elastic_dipole_eV": {"HSE06": [10.6, 15.6, -1.2, 1.7, 1.3, -0.3], "DD-r²SCAN": [10.5, 16.0, -1.8, 1.7, 1.5, -0.2], "r²SCAN": [9.3, 14.3, -2.5, 1.7, 1.8, -0.3]}, "relaxation_volume_Å3": {"HSE06": 5.2, "DD-r²SCAN": 4.9, "r²SCAN": 4.6}, "relaxation_volume_with_the_Fermi_level_at_the_conduction_band_Å3": {"HSE06": -2.2, "DD-r²SCAN": -2.4, "r²SCAN": -1.8}, "slopes_of_the_formation_energy": {"meV_per_%_of_biaxial_strain": {"(0 0 1)": {"HSE06": -278, "DD-r²SCAN": -289, "r²SCAN": -268}}, "meV_per_%_of_strain_under_uniaxial_stress": {"[1 0 0]": {"HSE06": -61, "DD-r²SCAN": -55, "r²SCAN": -52}}}}], "levels": [{"transition": "(+1/0)", "notes": ["In r²SCAN it lies outside the gap."], "above_the_valence_band_eV": {"HSE06": 0.86, "DD-r²SCAN": 1.32, "r²SCAN": -0.09}, "growth_of_its_distance_from_the_valence_band_meV_per_GPa": {"HSE06": -17, "DD-r²SCAN": -14, "r²SCAN": -13}, "growth_of_its_distance_from_the_conduction_band_meV_per_GPa": {"HSE06": 40, "DD-r²SCAN": 37, "r²SCAN": 33}}, {"transition": "(0/-2)", "above_the_valence_band_eV": {"HSE06": 2.68, "DD-r²SCAN": 3.17, "r²SCAN": 1.62}, "growth_of_its_distance_from_the_valence_band_meV_per_GPa": {"HSE06": -9, "DD-r²SCAN": -9, "r²SCAN": -11}, "growth_of_its_distance_from_the_conduction_band_meV_per_GPa": {"HSE06": 32, "DD-r²SCAN": 32, "r²SCAN": 31}}], "agreement_of_the_methods": "Each of the defect's volumes and slopes has 3 methods. Of the 15 that aren't close to zero, they agree on every sign, and their range is a median 13% of the largest size. They agree on the order of the charges' volumes. A repeat with r²SCAN in VASP gave no value of the relaxation volume of the charge 0. Its run didn't finish.", "series_in_HSE06": {"hydrostatic_pressure": {"volume_change_%": [-1.5, 0.0, 1.5], "pressure_GPa": [2.68, 0.0, -2.45], "band_gap_eV": [3.092, 3.032, 2.974], "charge_+1": {"change_in_formation_energy_meV": [177, 0, -177], "the_same_at_the_conduction_band_meV": [236, 0, -235], "mean_distance_from_Mg_to_its_6_nearest_O_Å": [2.018, 2.031, 2.044], "mean_distance_from_O_to_its_1_nearest_O_Å": [1.314, 1.314, 1.314]}, "charge_0": {"change_in_formation_energy_meV": [133, 0, -130], "mean_distance_from_Mg_to_its_5_nearest_O_Å": [1.994, 2.004, 2.015], "mean_distance_from_O_to_its_1_nearest_O_Å": [1.427, 1.43, 1.433]}, "charge_-2": {"change_in_formation_energy_meV": [79, 0, -91], "mean_distance_from_Mg_to_its_6_nearest_O_Å": [2.087, 2.101, 2.114], "mean_distance_from_O_to_its_1_nearest_Ga_Å": [1.827, 1.829, 1.832]}, "(+1/0)_above_the_valence_band_eV": [0.818, 0.862, 0.908], "(0/-2)_above_the_valence_band_eV": [2.654, 2.681, 2.701]}, "biaxial_strain_on_(0 0 1)": {"strain_%": [-2.0, -1.0, 0.0, 1.0, 2.0], "stress_GPa": [-5.47, -2.64, 0.0, 2.47, 4.77], "volume_change_per_unit_strain": 0.71, "band_gap_eV": [3.303, 3.166, 3.032, 2.904, 2.783], "rise_of_the_valence_top_beyond_its_mean_slope_meV": [0, 0, 0, -1, -5], "charge_+1": {"change_in_formation_energy_meV": [7, 2, 0, 0, -1], "the_same_at_the_conduction_band_meV": [278, 136, 0, -128, -251], "mean_distance_from_Mg_to_its_6_nearest_O_Å": [2.034, 2.032, 2.031, 2.031, 2.032], "mean_distance_from_O_to_its_1_nearest_O_Å": [1.312, 1.313, 1.314, 1.314, 1.315]}, "charge_0": {"change_in_formation_energy_meV": [264, 127, 0, -118, -229], "mean_distance_from_Mg_to_its_5_nearest_O_Å": [1.982, 1.994, 2.004, 2.014, 2.025], "mean_distance_from_O_to_its_1_nearest_O_Å": [1.432, 1.431, 1.43, 1.43, 1.43]}, "charge_-2": {"change_in_formation_energy_meV": [513, 269, 0, -291, -592], "mean_distance_from_Mg_to_its_6_nearest_O_Å": [2.092, 2.096, 2.101, 2.105, 2.11], "mean_distance_from_O_to_its_1_nearest_Ga_Å": [1.821, 1.825, 1.829, 1.833, 1.837]}, "(+1/0)_above_the_valence_band_eV": [1.119, 0.987, 0.862, 0.744, 0.634], "(0/-2)_above_the_valence_band_eV": [2.806, 2.752, 2.681, 2.595, 2.5]}, "uniaxial_stress_along_[1 0 0]": {"strain_%": [-1.0, 0.0, 1.0], "stress_GPa": [-1.73, 0.0, 1.7], "volume_change_per_unit_strain": 0.24, "band_gap_eV": [3.063, 3.032, 3.002], "charge_+1": {"change_in_formation_energy_meV": [11, 0, -13], "the_same_at_the_conduction_band_meV": [42, 0, -43], "mean_distance_from_Mg_to_its_6_nearest_O_Å": [2.031, 2.031, 2.031], "mean_distance_from_O_to_its_1_nearest_O_Å": [1.314, 1.314, 1.314]}, "charge_0": {"change_in_formation_energy_meV": [51, 0, -52], "mean_distance_from_Mg_to_its_5_nearest_O_Å": [2.001, 2.004, 2.008], "mean_distance_from_O_to_its_1_nearest_O_Å": [1.43, 1.43, 1.43]}, "charge_-2": {"change_in_formation_energy_meV": [61, 0, -64], "mean_distance_from_Mg_to_its_6_nearest_O_Å": [2.099, 2.101, 2.102], "mean_distance_from_O_to_its_1_nearest_Ga_Å": [1.825, 1.829, 1.833]}, "(+1/0)_above_the_valence_band_eV": [0.902, 0.862, 0.823], "(0/-2)_above_the_valence_band_eV": [2.686, 2.681, 2.675]}}, "run_times": ["HSE06 relaxation and search for lower states of the perfect supercell, in our DFT code (168 atoms): 39 s on one H100.", "HSE06 relaxation and search for lower states, in our DFT code, 3 runs (169 atoms): 34 to 44 s each on one H200.", "HSE06 relaxations and searches for lower states under strain of the perfect supercell, in our DFT code, 3 runs (168 atoms): 62 to 110 s each on one H200.", "HSE06 relaxations and searches for lower states under strain, in our DFT code, 2 runs (169 atoms): 243 to 255 s each on one H200.", "HSE06 relaxations and searches for lower states under strain, in our DFT code (169 atoms): 248 s on one H100.", "DD-r²SCAN relaxation and search for lower states of the perfect supercell, in our DFT code (168 atoms): 48 s on one H200.", "DD-r²SCAN relaxation and search for lower states, in our DFT code, 3 runs (169 atoms): 48 to 59 s each on one H200.", "r²SCAN relaxation and search for lower states of the perfect supercell, in our DFT code (168 atoms): 88 s on 16 vCPUs (AMD EPYC).", "r²SCAN relaxation and search for lower states, in our DFT code, 3 runs (169 atoms): 104 to 270 s each on 16 vCPUs (AMD EPYC)."]}